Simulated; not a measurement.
{"formula": "Sr2(Se2O5)(SeO3)", "space_group": "P-1", "property": "infrared spectrum", "method": {"name": "r²SCAN, from the harmonic vibrations at Γ and the Born charges", "program": "dft", "known_error": "In our tests of r²SCAN on 200 measured infrared and Raman lines of 41 crystals, half of the frequencies were within 1.6% and nine in ten within 7%, soft ones worst, but no intensity was compared with a measurement."}, "notes": ["By symmetry, the optical modes are 39Ag, seen in Raman spectra alone; and 36Au, seen in infrared spectra alone.", "Only a few kinds of bond are examined in naming a mode's motion, so it may also stretch others.", "The lines are at their harmonic, transverse frequencies. Stability away from Γ wasn't calculated. Intensities are areas, averaged over directions and for a mole of the formula as it's written. A relative one has the largest as 100, and is null where symmetry forbids the line. Only the main shares of the kinetic energy are given.", "The remaining notes are on the crystal's structure and ground state.", "The gap in r²SCAN is typically 20 to 30% too narrow, by our tests."], "caution": "Some of these results are doubtful; see the notes after them.", "values": {"infrared_active_lines": 36, "strongest_line_cm-1": 540, "its_intensity_km_per_mol": 782, "total_intensity_km_per_mol": 6224, "highest_polar_longitudinal_frequency_cm-1": 921, "lines": [{"frequency_cm-1": 38, "symmetry": "Au", "relative_intensity": 3, "raman_active": false, "kinetic_energy": "Se 50%, O 43%"}, {"frequency_cm-1": 48, "symmetry": "Ag", "relative_intensity": null, "raman_active": true, "kinetic_energy": "Se 71%, O 25%", "motion": "shifts Se₂O₅ groups"}, {"frequency_cm-1": 55, "symmetry": "Au", "relative_intensity": 2, "raman_active": false, "kinetic_energy": "O 44%, Se 36%, Sr 20%"}, {"frequency_cm-1": 69, "symmetry": "Ag", "relative_intensity": null, "raman_active": true, "kinetic_energy": "Se 52%, O 34%", "motion": "shifts Se₂O₅ groups"}, {"frequency_cm-1": 82, "symmetry": "Au", "relative_intensity": 0, "raman_active": false, "kinetic_energy": "Se 55%, O 31%"}, {"frequency_cm-1": 91, "symmetry": "Ag", "relative_intensity": null, "raman_active": true, "kinetic_energy": "Se 50%, Sr 28%, O 22%"}, {"frequency_cm-1": 95, "symmetry": "Ag", "relative_intensity": null, "raman_active": true, "kinetic_energy": "Se 59%, O 27%"}, {"frequency_cm-1": 100, "symmetry": "Ag", "relative_intensity": null, "raman_active": true, "kinetic_energy": "Sr 42%, Se 38%, O 20%"}, {"frequency_cm-1": 103, "symmetry": "Au", "relative_intensity": 2, "raman_active": false, "kinetic_energy": "O 40%, Sr 33%, Se 27%"}, {"frequency_cm-1": 104, "symmetry": "Ag", "relative_intensity": null, "raman_active": true, "kinetic_energy": "Sr 43%, Se 37%, O 19%"}, {"frequency_cm-1": 109, "symmetry": "Au", "relative_intensity": 0, "raman_active": false, "kinetic_energy": "Sr 47%, O 29%, Se 24%"}, {"frequency_cm-1": 115, "symmetry": "Ag", "relative_intensity": null, "raman_active": true, "kinetic_energy": "Sr 46%, Se 31%, O 24%"}, {"frequency_cm-1": 118, "symmetry": "Ag", "relative_intensity": null, "raman_active": true, "kinetic_energy": "Sr 55%, Se 26%, O 19%"}, {"frequency_cm-1": 122, "symmetry": "Au", "relative_intensity": 3, "raman_active": false, "kinetic_energy": "Sr 35%, Se 34%, O 31%"}, {"frequency_cm-1": 122, "symmetry": "Ag", "relative_intensity": null, "raman_active": true, "kinetic_energy": "Sr 38%, Se 35%, O 28%"}, {"frequency_cm-1": 127, "symmetry": "Au", "relative_intensity": 3, "raman_active": false, "kinetic_energy": "O 56%, Sr 22%, Se 21%"}, {"frequency_cm-1": 130, "symmetry": "Ag", "relative_intensity": null, "raman_active": true, "kinetic_energy": "O 62%, Se 21%, Sr 18%"}, {"frequency_cm-1": 131, "symmetry": "Ag", "relative_intensity": null, "raman_active": true, "kinetic_energy": "O 50%, Se 31%, Sr 19%"}, {"frequency_cm-1": 140, "symmetry": "Au", "relative_intensity": 8, "raman_active": false, "kinetic_energy": "Se 41%, O 33%, Sr 26%"}, {"frequency_cm-1": 146, "symmetry": "Au", "relative_intensity": 14, "raman_active": false, "kinetic_energy": "Sr 51%, Se 29%, O 20%"}, {"frequency_cm-1": 149, "symmetry": "Ag", "relative_intensity": null, "raman_active": true, "kinetic_energy": "Sr 56%, O 30%"}, {"frequency_cm-1": 149, "symmetry": "Au", "relative_intensity": 4, "raman_active": false, "kinetic_energy": "Sr 43%, Se 35%, O 22%"}, {"frequency_cm-1": 154, "symmetry": "Ag", "relative_intensity": null, "raman_active": true, "kinetic_energy": "O 41%, Sr 34%, Se 25%"}, {"frequency_cm-1": 161, "symmetry": "Ag", "relative_intensity": null, "raman_active": true, "kinetic_energy": "Sr 44%, O 30%, Se 26%"}, {"frequency_cm-1": 165, "symmetry": "Au", "relative_intensity": 10, "raman_active": false, "kinetic_energy": "O 41%, Sr 38%, Se 20%"}, {"frequency_cm-1": 168, "symmetry": "Ag", "relative_intensity": null, "raman_active": true, "kinetic_energy": "Sr 40%, Se 36%, O 25%"}, {"frequency_cm-1": 172, "symmetry": "Au", "relative_intensity": 5, "raman_active": false, "kinetic_energy": "Sr 49%, O 33%, Se 18%"}, {"frequency_cm-1": 179, "symmetry": "Ag", "relative_intensity": null, "raman_active": true, "kinetic_energy": "O 66%, Se 17%, Sr 16%"}, {"frequency_cm-1": 185, "symmetry": "Au", "relative_intensity": 18, "raman_active": false, "kinetic_energy": "O 68%, Sr 18%"}, {"frequency_cm-1": 188, "symmetry": "Au", "relative_intensity": 2, "raman_active": false, "kinetic_energy": "O 71%, Sr 18%"}, {"frequency_cm-1": 188, "symmetry": "Ag", "relative_intensity": null, "raman_active": true, "kinetic_energy": "O 68%, Sr 28%"}, {"frequency_cm-1": 191, "symmetry": "Au", "relative_intensity": 19, "raman_active": false, "kinetic_energy": "O 47%, Sr 30%, Se 22%"}, {"frequency_cm-1": 196, "symmetry": "Ag", "relative_intensity": null, "raman_active": true, "kinetic_energy": "O 62%, Se 24%"}, {"frequency_cm-1": 202, "symmetry": "Au", "relative_intensity": 3, "raman_active": false, "kinetic_energy": "O 61%, Se 34%"}, {"frequency_cm-1": 206, "symmetry": "Ag", "relative_intensity": null, "raman_active": true, "kinetic_energy": "O 65%, Se 20%, Sr 16%"}, {"frequency_cm-1": 214, "symmetry": "Au", "relative_intensity": 7, "raman_active": false, "kinetic_energy": "O 59%, Sr 24%, Se 16%", "motion": "bends Se₂O₅ groups"}, {"frequency_cm-1": 220, "symmetry": "Ag", "relative_intensity": null, "raman_active": true, "kinetic_energy": "O 82%", "motion": "turns SeO₃ groups"}, {"frequency_cm-1": 231, "symmetry": "Ag", "relative_intensity": null, "raman_active": true, "kinetic_energy": "O 75%"}, {"frequency_cm-1": 231, "symmetry": "Au", "relative_intensity": 12, "raman_active": false, "kinetic_energy": "O 80%", "motion": "turns SeO₃ groups"}, {"frequency_cm-1": 242, "symmetry": "Au", "relative_intensity": 0, "raman_active": false, "kinetic_energy": "O 81%", "motion": "bends Se₂O₅ groups"}, {"frequency_cm-1": 246, "symmetry": "Ag", "relative_intensity": null, "raman_active": true, "kinetic_energy": "O 88%", "motion": "bends Se₂O₅ groups"}, {"frequency_cm-1": 300, "symmetry": "Au", "relative_intensity": 29, "raman_active": false, "kinetic_energy": "O 88%", "motion": "bends Se₂O₅ groups"}, {"frequency_cm-1": 311, "symmetry": "Ag", "relative_intensity": null, "raman_active": true, "kinetic_energy": "O 91%", "motion": "bends Se₂O₅ groups"}, {"frequency_cm-1": 326, "symmetry": "Au", "relative_intensity": 0, "raman_active": false, "kinetic_energy": "O 85%", "motion": "bends Se₂O₅ groups"}, {"frequency_cm-1": 326, "symmetry": "Ag", "relative_intensity": null, "raman_active": true, "kinetic_energy": "O 84%", "motion": "bends Se₂O₅ groups"}, {"frequency_cm-1": 354, "symmetry": "Au", "relative_intensity": 13, "raman_active": false, "kinetic_energy": "O 89%", "motion": "bends Se₂O₅ groups"}, {"frequency_cm-1": 360, "symmetry": "Ag", "relative_intensity": null, "raman_active": true, "kinetic_energy": "O 87%", "motion": "bends Se₂O₅ groups"}, {"frequency_cm-1": 376, "symmetry": "Au", "relative_intensity": 8, "raman_active": false, "kinetic_energy": "O 88%", "motion": "bends SeO₃ groups"}, {"frequency_cm-1": 377, "symmetry": "Ag", "relative_intensity": null, "raman_active": true, "kinetic_energy": "O 91%", "motion": "bends SeO₃ groups"}, {"frequency_cm-1": 390, "symmetry": "Au", "relative_intensity": 7, "raman_active": false, "kinetic_energy": "O 73%, Se 27%", "motion": "bends Se₂O₅ groups"}, {"frequency_cm-1": 392, "symmetry": "Ag", "relative_intensity": null, "raman_active": true, "kinetic_energy": "O 68%, Se 32%", "motion": "bends Se₂O₅ groups"}, {"frequency_cm-1": 406, "symmetry": "Au", "relative_intensity": 26, "raman_active": false, "kinetic_energy": "O 86%", "motion": "bends SeO₃ groups"}, {"frequency_cm-1": 410, "symmetry": "Ag", "relative_intensity": null, "raman_active": true, "kinetic_energy": "O 90%", "motion": "bends SeO₃ groups"}, {"frequency_cm-1": 416, "symmetry": "Ag", "relative_intensity": null, "raman_active": true, "kinetic_energy": "O 84%, Se 16%", "motion": "bends Se₂O₅ groups"}, {"frequency_cm-1": 421, "symmetry": "Au", "relative_intensity": 17, "raman_active": false, "kinetic_energy": "O 86%", "motion": "bends Se₂O₅ groups"}, {"frequency_cm-1": 454, "symmetry": "Ag", "relative_intensity": null, "raman_active": true, "kinetic_energy": "O 80%, Se 20%", "motion": "bends SeO₃ groups"}, {"frequency_cm-1": 457, "symmetry": "Au", "relative_intensity": 35, "raman_active": false, "kinetic_energy": "O 81%, Se 19%", "motion": "bends SeO₃ groups"}, {"frequency_cm-1": 466, "symmetry": "Au", "relative_intensity": 44, "raman_active": false, "kinetic_energy": "O 87%"}, {"frequency_cm-1": 476, "symmetry": "Ag", "relative_intensity": null, "raman_active": true, "kinetic_energy": "O 90%"}, {"frequency_cm-1": 540, "symmetry": "Au", "relative_intensity": 100, "raman_active": false, "kinetic_energy": "O 87%", "motion": "stretches Se–O antisymmetrically"}, {"frequency_cm-1": 548, "symmetry": "Ag", "relative_intensity": null, "raman_active": true, "kinetic_energy": "O 87%", "motion": "stretches Se–O antisymmetrically"}, {"frequency_cm-1": 685, "symmetry": "Au", "relative_intensity": 85, "raman_active": false, "kinetic_energy": "O 81%, Se 19%", "motion": "stretches Se–O antisymmetrically"}, {"frequency_cm-1": 705, "symmetry": "Ag", "relative_intensity": null, "raman_active": true, "kinetic_energy": "O 82%, Se 18%", "motion": "stretches Se–O antisymmetrically"}, {"frequency_cm-1": 738, "symmetry": "Au", "relative_intensity": 82, "raman_active": false, "kinetic_energy": "O 82%, Se 18%", "motion": "stretches Se–O antisymmetrically"}, {"frequency_cm-1": 756, "symmetry": "Ag", "relative_intensity": null, "raman_active": true, "kinetic_energy": "O 82%, Se 18%", "motion": "stretches Se–O antisymmetrically"}, {"frequency_cm-1": 785, "symmetry": "Au", "relative_intensity": 91, "raman_active": false, "kinetic_energy": "O 80%, Se 20%", "motion": "stretches Se–O antisymmetrically"}, {"frequency_cm-1": 796, "symmetry": "Ag", "relative_intensity": null, "raman_active": true, "kinetic_energy": "O 82%, Se 18%", "motion": "stretches Se–O antisymmetrically"}, {"frequency_cm-1": 806, "symmetry": "Ag", "relative_intensity": null, "raman_active": true, "kinetic_energy": "O 82%, Se 18%", "motion": "stretches Se–O"}, {"frequency_cm-1": 808, "symmetry": "Au", "relative_intensity": 57, "raman_active": false, "kinetic_energy": "O 84%, Se 16%", "motion": "stretches Se–O"}, {"frequency_cm-1": 821, "symmetry": "Au", "relative_intensity": 14, "raman_active": false, "kinetic_energy": "O 87%", "motion": "stretches Se–O"}, {"frequency_cm-1": 828, "symmetry": "Ag", "relative_intensity": null, "raman_active": true, "kinetic_energy": "O 88%", "motion": "stretches Se–O"}, {"frequency_cm-1": 842, "symmetry": "Au", "relative_intensity": 37, "raman_active": false, "kinetic_energy": "O 87%", "motion": "stretches Se–O symmetrically"}, {"frequency_cm-1": 854, "symmetry": "Ag", "relative_intensity": null, "raman_active": true, "kinetic_energy": "O 87%", "motion": "stretches Se–O"}, {"frequency_cm-1": 893, "symmetry": "Ag", "relative_intensity": null, "raman_active": true, "kinetic_energy": "O 86%", "motion": "stretches Se–O"}, {"frequency_cm-1": 901, "symmetry": "Au", "relative_intensity": 34, "raman_active": false, "kinetic_energy": "O 86%", "motion": "stretches Se–O"}]}, "structure": {"cell": {"a": 5.728, "b": 8.623, "c": 9.164, "alpha": 93.7, "beta": 96.01, "gamma": 99.6}, "sites": [["Sr", "2i", 0.198, 0.329, 0.0341], ["Sr", "2i", 0.26, 0.5448, 0.6506], ["Se", "2i", 0.2006, 0.1726, 0.4141], ["Se", "2i", 0.2916, 0.9415, 0.8188], ["Se", "2i", 0.3341, 0.6853, 0.2425], ["O", "2i", 0.0251, 0.9737, 0.694], ["O", "2i", 0.043, 0.3055, 0.4743], ["O", "2i", 0.0595, 0.5757, 0.1817], ["O", "2i", 0.2004, 0.7576, 0.8633], ["O", "2i", 0.2598, 0.0606, 0.9601], ["O", "2i", 0.3463, 0.259, 0.2833], ["O", "2i", 0.41, 0.6264, 0.4103], ["O", "2i", 0.4939, 0.417, 0.8565]], "relaxed_in": "r²SCAN", "starting_structure": "a guess, made by putting other elements into another crystal's structure, and relaxing or resizing it with learned potentials"}, "ground_state": {"method": "r²SCAN", "program": "dft", "energy_above_hull_meV_per_atom": 3, "magnetic_order": "none"}, "notes_on_the_results": {"notes": ["The second strongest line, at 785 cm⁻¹, is 91% as strong as the strongest, so a small error could make them change places.", "The Born charges, as means over directions and each element's atoms, are 2.59 for Sr, 2.57 for Se and −1.61 for O. A line's dipole needn't follow from the mean Born charges, since their principal values run from 1.38 to 3.70 for Se and from −3.73 to −0.65 for O."]}, "run_times": {"this_property": ["r²SCAN DFPT Γ-point phonons, permittivity and Born charges with their ground state (26 atoms, 24 k-points, further k-points of its own for the field's response): 65 s on 16 vCPUs (AMD EPYC)."]}}